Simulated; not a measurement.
{"formula": "Ba5In5Si", "space_group": "P-6m2", "property": "Bader charges", "method": {"name": "r²SCAN, with Bader's analysis of the density", "program": "our DFT code", "known_error": "In our tests on over 100 crystals, our DFT code's and VASP's mean charges of an element differed by 0.01 e in the median, and by about 0.3 e at most, in perchlorates, where our DFT code's match a calculation with all the electrons."}, "notes": ["Sites are numbered by element in the order of the structure's list, and are given only where an element's atoms differ by 0.05 e or more.", "A Bader charge is not an oxidation state: in a salt it's usually smaller, and in an alloy it also counts how the atoms share the space.", "Our own script averages the atoms' charges, and gives any maximum of the density on a bond between two like atoms of a non-metal or metalloid to those atoms.", "Electrons between the atoms, as in an electride, count as an atom's unless the density has a maximum there."], "structure": {"cell": {"a": 6.268, "c": 11.438}, "sites": [["Ba", "1a", 0, 0, 0], ["Ba", "2h", "1/3", "2/3", 0.3143], ["Ba", "2i", "2/3", "1/3", 0.1957], ["In", "2g", 0, 0, 0.301], ["In", "3k", 0.8247, 0.1753, 0.5], ["Si", "1c", "1/3", "2/3", 0]], "relaxed_in": "r²SCAN", "starting_structure": "a guess, made by putting other elements into a structure that a learned potential had relaxed, and scaling its cell"}, "values": {"mean_charges_e": {"Ba": 1.12, "In": -0.69, "Si": -2.14}, "charges_of_unlike_sites_e": {"In1": -0.97, "In2": -0.5}, "mean_basin_volumes_Å3": {"Ba": 32.4, "In": 33.4, "Si": 60.3}}, "ground_state": {"method": "r²SCAN", "program": "our DFT code", "energy_above_hull_meV_per_atom": 86, "magnetic_order": "none"}, "run_times": {"this_property": ["Our DFT code, r²SCAN single point with Bader charges (11 atoms, 320 k-points): 41 s on 4 vCPUs (AMD EPYC)."]}}